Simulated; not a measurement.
{"series": "Ru clusters on Ir(111)", "what_changes": "the number of atoms", "about": "These values are gathered from the members' own records, and the series may have further members that aren't given here. A pair of members is compared in the methods that have both. The methods disagree on it if two put it in opposite orders, each by more than any stated margin, and it's otherwise too close to tell if one is within that margin. Signs are counted likewise. A percentage is null where the mean size is within the margin. Agreement between methods doesn't show that they're right.", "quantities": [{"quantity": "heaped less flat, for the whole cluster (positive if flat is lower), in eV", "methods_and_checks": ["Slab DFT in our DFT code, on the lowest flat and heaped clusters that a search with learned potentials and DFT found. Each semilocal method relaxed those, and any hybrid's or VASP's values are single points. A positive binding is a gain. One that breaks or much stretches a bond of the slab counts as reacted, and is used only where no other was found, or where most clusters react. A cluster is heaped if an atom sits on top of others, or stands over 1.2 Å above one and clearly further from the slab, so an upright one counts. Any other is called flat, and can be tilted, puckered or even three-dimensional. Either may be a saddle. This method missed our own marks against measurements. In r²SCAN+rVV10, dimers' binding on metals had a median error of 47% (0.09 eV; always guessing the measured median gives 34%), too strong in 6 of 14, with the right sign in 10 of 11 changes over 0.1 eV. Lone atoms' binding, nearly all on metals, had a median error of 26% (0.53 eV; always guessing the measured median gives 15%), too strong in 21 of 26, with the right sign in 48 of 62 changes over 0.1 eV. Whether the flat cluster of six is the lower gave the observed wetting in 50 of 59 pairs, and wrongly said 'wets' in 9 and 'does not wet' in 0, while guessing that metals alone are wetted gets 50. No nitride, silica or passivated face was among these. The search can miss a form's lowest cluster, and the slab, its mesh or a sheet's cell can be too small. A search of twice the effort from another seed, on 25 random pairs whose surface mostly stays intact, ended over 0.1 eV lower for 8 of 129 structures and as much higher for 1 (by at most 1.2 eV, or 11% of that one's binding against free atoms). It found 6 forms that the first hadn't, and missed 3. With a denser mesh (and a metal one layer thicker) or a wider sheet, the binding per atom of 12 clusters of four against free atoms moved by at most 0.09 eV (2%). Heaped less flat moved by at most 0.11 eV (10% of its mean size), but for one case whose new search missed the lowest heap, by 2.0 eV."], "members": [{"member": "2 atoms", "r²SCAN+rVV10": 2.6, "RPBE": 2.2, "PBEsol": 2.88}, {"member": "3 atoms", "r²SCAN+rVV10": 2.16, "RPBE": 1.69, "PBEsol": 2.11}, {"member": "4 atoms", "r²SCAN+rVV10": 1.4, "RPBE": 0.94, "PBEsol": 1.15}, {"member": "5 atoms", "r²SCAN+rVV10": 0.74, "RPBE": 0.28, "PBEsol": 0.49}, {"member": "6 atoms", "note": "Its own record lists doubts.", "r²SCAN+rVV10": 1.01, "RPBE": 0.97, "PBEsol": 1.21}], "agreement": {"margin": 0.05, "all methods": {"on_each_member's_sign": {"agree": 5, "disagree": 0}, "on_each_pair's_order": {"agree": 9, "disagree": 1}}, "RPBE against r²SCAN+rVV10": {"on_each_member's_sign": {"agree": 5, "disagree": 0}, "on_each_pair's_order": {"agree": 9, "disagree": 0, "too_close_to_tell": 1}, "mean_difference": -0.366, "mean_absolute_difference_as_percent_of_the_mean_size": 23.1, "mean_absolute_difference_in_changes_between_members_as_percent_of_their_mean_size": 18.9}, "PBEsol against r²SCAN+rVV10": {"on_each_member's_sign": {"agree": 5, "disagree": 0}, "on_each_pair's_order": {"agree": 9, "disagree": 1}, "mean_difference": -0.014, "mean_absolute_difference_as_percent_of_the_mean_size": 13.0, "mean_absolute_difference_in_changes_between_members_as_percent_of_their_mean_size": 31.0}}}, {"quantity": "binding of the last atom, against a lone adatom, in eV", "methods_and_checks": ["Slab DFT in our DFT code, on the lowest flat and heaped clusters that a search with learned potentials and DFT found. Each semilocal method relaxed those, and any hybrid's or VASP's values are single points. A positive binding is a gain. One that breaks or much stretches a bond of the slab counts as reacted, and is used only where no other was found, or where most clusters react. A cluster is heaped if an atom sits on top of others, or stands over 1.2 Å above one and clearly further from the slab, so an upright one counts. Any other is called flat, and can be tilted, puckered or even three-dimensional. Either may be a saddle. This method missed our own marks against measurements. In r²SCAN+rVV10, dimers' binding on metals had a median error of 47% (0.09 eV; always guessing the measured median gives 34%), too strong in 6 of 14, with the right sign in 10 of 11 changes over 0.1 eV. Lone atoms' binding, nearly all on metals, had a median error of 26% (0.53 eV; always guessing the measured median gives 15%), too strong in 21 of 26, with the right sign in 48 of 62 changes over 0.1 eV. Whether the flat cluster of six is the lower gave the observed wetting in 50 of 59 pairs, and wrongly said 'wets' in 9 and 'does not wet' in 0, while guessing that metals alone are wetted gets 50. No nitride, silica or passivated face was among these. The search can miss a form's lowest cluster, and the slab, its mesh or a sheet's cell can be too small. A search of twice the effort from another seed, on 25 random pairs whose surface mostly stays intact, ended over 0.1 eV lower for 8 of 129 structures and as much higher for 1 (by at most 1.2 eV, or 11% of that one's binding against free atoms). It found 6 forms that the first hadn't, and missed 3. With a denser mesh (and a metal one layer thicker) or a wider sheet, the binding per atom of 12 clusters of four against free atoms moved by at most 0.09 eV (2%). Heaped less flat moved by at most 0.11 eV (10% of its mean size), but for one case whose new search missed the lowest heap, by 2.0 eV."], "members": [{"member": "2 atoms", "r²SCAN+rVV10": 0.32, "RPBE": 0.57, "PBEsol": 0.8}, {"member": "3 atoms", "r²SCAN+rVV10": 0.95, "RPBE": 0.85, "PBEsol": 1.12}, {"member": "4 atoms", "r²SCAN+rVV10": 0.74, "RPBE": 0.87, "PBEsol": 1.11}, {"member": "5 atoms", "r²SCAN+rVV10": 0.92, "RPBE": 0.8, "PBEsol": 1.08}, {"member": "6 atoms", "note": "Its own record lists doubts.", "r²SCAN+rVV10": 1.09, "RPBE": 1.21, "PBEsol": 1.58}], "agreement": {"margin": 0.05, "all methods": {"on_each_member's_sign": {"agree": 5, "disagree": 0}, "on_each_pair's_order": {"agree": 7, "disagree": 1, "too_close_to_tell": 2}}, "RPBE against r²SCAN+rVV10": {"on_each_member's_sign": {"agree": 5, "disagree": 0}, "on_each_pair's_order": {"agree": 7, "disagree": 1, "too_close_to_tell": 2}, "mean_difference": 0.056, "mean_absolute_difference_as_percent_of_the_mean_size": 17.9, "mean_absolute_difference_in_changes_between_members_as_percent_of_their_mean_size": 55.4}, "PBEsol against r²SCAN+rVV10": {"on_each_member's_sign": {"agree": 5, "disagree": 0}, "on_each_pair's_order": {"agree": 7, "disagree": 0, "too_close_to_tell": 3}, "mean_difference": 0.334, "mean_absolute_difference_as_percent_of_the_mean_size": 41.5, "mean_absolute_difference_in_changes_between_members_as_percent_of_their_mean_size": 55.4}}}, {"quantity": "energy per atom over the bulk metal, in eV", "methods_and_checks": ["Slab DFT in our DFT code, on the lowest flat and heaped clusters that a search with learned potentials and DFT found. Each semilocal method relaxed those, and any hybrid's or VASP's values are single points. A positive binding is a gain. One that breaks or much stretches a bond of the slab counts as reacted, and is used only where no other was found, or where most clusters react. A cluster is heaped if an atom sits on top of others, or stands over 1.2 Å above one and clearly further from the slab, so an upright one counts. Any other is called flat, and can be tilted, puckered or even three-dimensional. Either may be a saddle. This method missed our own marks against measurements. In r²SCAN+rVV10, dimers' binding on metals had a median error of 47% (0.09 eV; always guessing the measured median gives 34%), too strong in 6 of 14, with the right sign in 10 of 11 changes over 0.1 eV. Lone atoms' binding, nearly all on metals, had a median error of 26% (0.53 eV; always guessing the measured median gives 15%), too strong in 21 of 26, with the right sign in 48 of 62 changes over 0.1 eV. Whether the flat cluster of six is the lower gave the observed wetting in 50 of 59 pairs, and wrongly said 'wets' in 9 and 'does not wet' in 0, while guessing that metals alone are wetted gets 50. No nitride, silica or passivated face was among these. The search can miss a form's lowest cluster, and the slab, its mesh or a sheet's cell can be too small. A search of twice the effort from another seed, on 25 random pairs whose surface mostly stays intact, ended over 0.1 eV lower for 8 of 129 structures and as much higher for 1 (by at most 1.2 eV, or 11% of that one's binding against free atoms). It found 6 forms that the first hadn't, and missed 3. With a denser mesh (and a metal one layer thicker) or a wider sheet, the binding per atom of 12 clusters of four against free atoms moved by at most 0.09 eV (2%). Heaped less flat moved by at most 0.11 eV (10% of its mean size), but for one case whose new search missed the lowest heap, by 2.0 eV."], "members": [{"member": "2 atoms", "r²SCAN+rVV10": 1.56, "RPBE": 1.39, "PBEsol": 1.69}, {"member": "3 atoms", "r²SCAN+rVV10": 1.3, "RPBE": 1.2, "PBEsol": 1.45}, {"member": "4 atoms", "r²SCAN+rVV10": 1.22, "RPBE": 1.1, "PBEsol": 1.34}, {"member": "5 atoms", "r²SCAN+rVV10": 1.13, "RPBE": 1.06, "PBEsol": 1.27}, {"member": "6 atoms", "note": "Its own record lists doubts.", "r²SCAN+rVV10": 1.05, "RPBE": 0.96, "PBEsol": 1.15}], "agreement": {"margin": 0.04, "all methods": {"on_each_member's_sign": {"agree": 5, "disagree": 0}, "on_each_pair's_order": {"agree": 9, "disagree": 0, "too_close_to_tell": 1}}, "RPBE against r²SCAN+rVV10": {"on_each_member's_sign": {"agree": 5, "disagree": 0}, "on_each_pair's_order": {"agree": 9, "disagree": 0, "too_close_to_tell": 1}, "mean_difference": -0.11, "mean_absolute_difference_as_percent_of_the_mean_size": 8.8, "mean_absolute_difference_in_changes_between_members_as_percent_of_their_mean_size": 19.3}, "PBEsol against r²SCAN+rVV10": {"on_each_member's_sign": {"agree": 5, "disagree": 0}, "on_each_pair's_order": {"agree": 10, "disagree": 0}, "mean_difference": 0.128, "mean_absolute_difference_as_percent_of_the_mean_size": 10.2, "mean_absolute_difference_in_changes_between_members_as_percent_of_their_mean_size": 10.1}}}]}